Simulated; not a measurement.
{"series": "Adsorption of the compounds MF3 on fluorinated wurtzite ZnO(10-10), with 11.9 F per nm²", "what_changes": "the central atom M", "about": "These values are gathered from the members' own records, and the series may have further members that aren't given here. A pair of members is compared in the methods that have both. The methods disagree on it if two put it in opposite orders, each by more than any stated margin, and it's otherwise too close to tell if one is within that margin. Signs are counted likewise. A percentage is null where the mean size is within the margin. Agreement between methods doesn't show that they're right.", "quantities": [{"quantity": "adsorption energy, in eV", "methods_and_checks": ["Plane-wave PAW DFT, with one adsorbate in a periodic slab's cell. A learned potential proposed the poses, r²SCAN+rVV10 relaxed the best, and the other functionals took its lowest structure, which they relaxed again on metals and left as it was elsewhere, so another form may be lower in them. Each value is for the lowest structure found in which the adsorbate stays whole, counted from the clean slab and the free adsorbate, and is negative for binding. A member that reacted in every start, or in effect in its lowest structure, is missing. Reactions weren't searched for and no barrier was calculated, so a member with no remark on a lower product may be only metastable too. Members can also differ in their cell, as each one's coverage shows, and unlike surfaces in their slab's thickness and in how fully they're ended."], "members": [{"member": "BF3", "note": "0.7 per nm²; B bonded to the surface's O at 1.50 Å; counted from a metastable form of the clean slab; its class is unchecked against measurements", "r²SCAN+rVV10": -1.31, "rev-vdW-DF2": -0.78, "RPBE-D3": -0.44, "HSE06-D3": -0.98, "ωB97M-V": -1.21}, {"member": "NF3", "note": "0.7 per nm²; no bond to the surface; counted from a metastable form of the clean slab; the search also met a lower product of a reaction, at -4.60 eV in r²SCAN+rVV10; its class is unchecked against measurements", "r²SCAN+rVV10": -0.36, "rev-vdW-DF2": -0.15, "RPBE-D3": -0.02, "HSE06-D3": -0.15, "ωB97M-V": -0.29}, {"member": "ClF3", "note": "0.7 per nm²; F bonded to the surface's Zn at 2.09 Å, reaching below the outermost atoms; counted from a metastable form of the clean slab; the search also met a lower product of a reaction, at -1.68 eV in r²SCAN+rVV10; its class is unchecked against measurements", "r²SCAN+rVV10": -0.84, "rev-vdW-DF2": -0.57, "RPBE-D3": -0.31, "HSE06-D3": -0.5, "ωB97M-V": -0.67}], "agreement": {"margin": 0.05, "all methods": {"on_each_member's_sign": {"agree": 2, "disagree": 0, "too_close_to_tell": 1}, "on_each_pair's_order": {"agree": 3, "disagree": 0}}, "rev-vdW-DF2 against r²SCAN+rVV10": {"on_each_member's_sign": {"agree": 3, "disagree": 0}, "on_each_pair's_order": {"agree": 3, "disagree": 0}, "mean_difference": 0.337, "mean_absolute_difference_as_percent_of_the_mean_size": 40.2, "mean_absolute_difference_in_changes_between_members_as_percent_of_their_mean_size": 33.7}, "RPBE-D3 against r²SCAN+rVV10": {"on_each_member's_sign": {"agree": 2, "disagree": 0, "too_close_to_tell": 1}, "on_each_pair's_order": {"agree": 3, "disagree": 0}, "mean_difference": 0.58, "mean_absolute_difference_as_percent_of_the_mean_size": 69.3, "mean_absolute_difference_in_changes_between_members_as_percent_of_their_mean_size": 55.8}, "HSE06-D3 against r²SCAN+rVV10": {"on_each_member's_sign": {"agree": 3, "disagree": 0}, "on_each_pair's_order": {"agree": 3, "disagree": 0}, "mean_difference": 0.293, "mean_absolute_difference_as_percent_of_the_mean_size": 35.1, "mean_absolute_difference_in_changes_between_members_as_percent_of_their_mean_size": 13.7}, "ωB97M-V against r²SCAN+rVV10": {"on_each_member's_sign": {"agree": 3, "disagree": 0}, "on_each_pair's_order": {"agree": 3, "disagree": 0}, "mean_difference": 0.113, "mean_absolute_difference_as_percent_of_the_mean_size": 13.5, "mean_absolute_difference_in_changes_between_members_as_percent_of_their_mean_size": 10.5}}}]}